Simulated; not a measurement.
{"material": "Pnma Sb₂Se₃(101) on I4/mmm Ba₂ZrO₄(001)", "family": "junctions of semiconductors and insulators", "design": {"substrate": "Ba2ZrO4", "film": "Sb2Se3", "fit": 1}, "method": "One abrupt interface between two stoichiometric slabs in vacuum, at 0 K, with the film strained to the substrate. Indices are on the axes of each space group's standard setting. Each crystal was relaxed beforehand in r²SCAN+rVV10 in VASP. The learned potential PET-MAD ranked its faces and endings, and with D3 chose the arrangement, and but for magnetic metals and some other magnets set the film's thinning and inner displacements and each slab's far face, which DFT holds as they are. r²SCAN+rVV10 in our DFT code (PAW, 480 eV, dipole correction) relaxed up to 6 Å on each side of the interface, and the same atoms of each slab alone, for up to three pairs of endings. The values are those of the pair with the highest work of separation less the cost of its two cuts, which is the potential's less what the bare slabs gain in DFT. Band edges are those of the unstrained bulk crystals in HSE06, plus any spin–orbit shift from r²SCAN in VASP, lined up by the atoms' potentials in each slab's middle, and followed to the interface along any field there.", "check_against_measurements": {"summary": "The valence offsets were compared with published measurements on 103 pairs, whatever face was measured, and the conduction offsets on 40, many of them derived from measured gaps. They were 0.91 and 0.93 eV off (root mean square). Half of the valence offsets were within 0.38 eV, but 19 missed by over 1 eV, and the worst by 3.9 eV. Sorted afterwards, those with a face that is said to be made neutral by a partly filled plane, or with a warning of a field, did no better than predicting no change, and those with a gap of over 6 eV were about 1.2 eV off. The work and the dipole are unchecked. About a fifth of the library was added after this comparison: most of its magnets, ordered alloys and semimetals, every crystal of over 24 atoms, and those with Pr, Nd or a noble gas.", "properties": {"valence offset": {"bar": "missed, with a mean error in a change of 0.92 eV, against a bar of 0.35 and 1.76 for predicting no change", "least_change_taken_as_resolved": "0.95 eV"}, "conduction offset": {"bar": "missed, with a mean error in a change of 0.70 eV, against a bar of 0.35 and 1.42 for predicting no change", "least_change_taken_as_resolved": "0.95 eV"}}}, "known_limit": "Our DFT code often warns that a k-mesh, which is shifted off Γ, lacks the crystal's symmetry. For 107 bulk crystals with that warning, the HSE06 gaps were within 0.1 eV of VASP's. Its effect on the slabs is untested.", "warnings": ["Nothing tests how far the two crystals would react in time, or whether this interface could be grown. Other faces, endings or oxygen contents can give very different values."], "substrate": {"formula": "Ba2ZrO4", "space_group": "I4/mmm", "lattice_lengths_A": [4.182, 4.182, 13.431], "face": "(001)", "cells_in_the_ending": 1, "outer_planes_before_relaxing": "BaO, ZrO₂ at 2.1 Å", "on_the_relaxed_bare_face": "each element's outermost atom lies at a depth of 0.0 Å for O, 0.1 Å for Ba and 2.1 Å for Zr", "hse06_gap_eV": 4.61, "r2scan_rvv10_gap_without_spin_orbit_coupling_eV": 3.61, "spin_orbit_coupling_included": true, "bare_ionisation_energy_eV": 4.77, "bare_electron_affinity_eV": 0.16}, "film": {"formula": "Sb2Se3", "space_group": "Pnma", "lattice_lengths_A": [11.993, 3.991, 11.636], "face": "(101)", "cells_in_the_ending": 1, "outer_planes_before_relaxing": "Se, Se at 1.4 Å, Sb at 1.8 Å, SbSe at 2.2 Å", "on_the_relaxed_bare_face": "each element's outermost atom lies at a depth of 0.0 Å for Se and 1.6 Å for Sb", "note": "The lattice lengths are the unstrained crystal's, and the bare levels the strained film's.", "hse06_gap_eV": 1.34, "r2scan_rvv10_gap_without_spin_orbit_coupling_eV": 1.12, "spin_orbit_coupling_included": true, "bare_ionisation_energy_eV": 5.97, "bare_electron_affinity_eV": 4.63}, "fit": "1 cell of Sb₂Se₃(101) on 4 of Ba₂ZrO₄(001), with [010] along [010], in 69.9 Å² and 144 atoms; the film is strained by +4.8% and +0.1% in the plane and −1.8% along its normal", "values": {"valence_offset_eV": -0.1, "conduction_offset_eV": -3.37, "work_of_separation_J_per_m2": 0.3, "shortest_distance_across_A": 2.94, "interface_dipole_eV": 1.1, "alignment": "between types I and II, as the two valence edges are nearly level"}, "standard_errors": {}, "definitions": {"valence_offset_eV": "The film's valence edge less the substrate's.", "conduction_offset_eV": "The film's conduction edge less the substrate's.", "work_of_separation_J_per_m2": "The energy to part the interface into two relaxed slabs, with the film still strained.", "shortest_distance_across_A": "The shortest distance between an atom of the substrate and one of the film.", "interface_dipole_eV": "How far joining raises the film's levels against the substrate's, from where a common vacuum level puts them."}, "search": ["the learned potential PET-MAD, with D3's dispersion, relaxed 32 placings, and has a work of separation of 0.50 J/m² for this one", "Ba₂ZrO₄ ends, before relaxing and in one cell of its face, in BaO, ZrO₂ at 2.1 Å", "Sb₂Se₃ ends, before relaxing and in one cell of its face, in Se, Se at 1.4 Å, Sb at 1.8 Å, SbSe at 2.2 Å"], "other_endings": [], "bonding": "shortest distance across 2.94 Å (Se–O, the film's atom first); contacts within 1.17 times their covalent radii and 0.7 Å of both atoms' shortest: Se–Ba 5.7 per nm² at 3.33–3.60 Å", "structure": {"cell_A": [[4.182, 0.0, 0.0], [0.0, 16.726, 0.0], [0.0, 0.0, 60.48]], "symbols": "O Ba Zr O O Ba O O Ba Zr O O Ba O O Ba Zr O O Ba O O Ba Zr O O Ba O O Ba Zr O O Ba O O Ba Zr O O Ba O O Ba Zr O O Ba O O Ba Zr O O Ba O O Ba Zr O O Ba O O Ba Zr O O Ba O O Ba Zr O O Ba O O Ba Zr O O Ba O Se Se Sb Se Sb Sb Se Sb Se Se Se Se Sb Se Sb Sb Se Sb Se Se Se Se Sb Se Sb Sb Se Sb Se Se Se Se Sb Se Sb Sb Se Sb Se Se Se Se Sb Se Sb Sb Se Sb Se Se Se Se Sb Se Sb Sb Se Sb Se Se", "substrate_atoms": 84, "positions_from_the_learned_potential_A": [[4.17, 0.0, 7.89], [2.09, 2.09, 8.01], [4.18, 0.0, 9.96], [2.09, 16.72, 9.96], [4.18, 2.09, 9.96], [2.09, 2.09, 11.97], [4.18, 0.01, 12.11], [2.09, 2.09, 14.57], [0.0, 0.0, 14.71], [2.09, 2.09, 16.69], [0.0, 2.09, 16.69], [2.09, 0.0, 16.69], [0.0, 0.0, 18.67], [2.09, 2.09, 18.81], [0.02, 16.7, 21.24], [2.09, 2.08, 21.43], [0.01, 0.01, 23.42], [2.11, 16.7, 23.38], [0.0, 2.08, 23.37], [2.06, 2.19, 25.47], [0.05, 16.63, 25.45], [4.17, 4.19, 7.89], [2.09, 6.28, 8.01], [4.18, 4.18, 9.96], [2.09, 4.18, 9.96], [4.18, 6.27, 9.96], [2.09, 6.27, 11.97], [4.18, 4.19, 12.11], [2.09, 6.27, 14.57], [0.0, 4.18, 14.71], [2.09, 6.27, 16.69], [0.0, 6.27, 16.69], [2.09, 4.18, 16.69], [0.0, 4.18, 18.67], [2.09, 6.27, 18.81], [4.13, 4.17, 21.21], [2.09, 6.27, 21.42], [4.17, 4.19, 23.39], [2.06, 4.19, 23.33], [4.17, 6.28, 23.38], [2.19, 6.34, 25.39], [4.02, 4.15, 25.4], [4.17, 8.37, 7.89], [2.09, 10.46, 8.01], [4.18, 8.37, 9.96], [2.09, 8.36, 9.96], [4.18, 10.46, 9.96], [2.09, 10.45, 11.97], [4.18, 8.37, 12.11], [2.09, 10.45, 14.57], [0.0, 8.36, 14.71], [2.09, 10.45, 16.69], [0.0, 10.45, 16.69], [2.09, 8.36, 16.69], [0.0, 8.36, 18.67], [2.09, 10.45, 18.81], [4.18, 8.34, 21.23], [2.11, 10.48, 21.43], [0.02, 8.38, 23.39], [2.1, 8.37, 23.37], [0.02, 10.45, 23.34], [2.13, 10.47, 25.41], [4.15, 8.37, 25.45], [4.17, 12.55, 7.89], [2.09, 14.64, 8.01], [4.18, 12.55, 9.96], [2.09, 12.54, 9.96], [4.18, 14.64, 9.96], [2.09, 14.64, 11.97], [4.18, 12.55, 12.11], [2.09, 14.64, 14.57], [0.0, 12.54, 14.71], [2.09, 14.64, 16.69], [0.0, 14.64, 16.69], [2.09, 12.54, 16.69], [0.0, 12.54, 18.67], [2.09, 14.64, 18.81], [0.03, 12.54, 21.25], [2.1, 14.63, 21.45], [0.03, 12.56, 23.45], [2.12, 12.52, 23.41], [0.01, 14.62, 23.41], [2.12, 14.75, 25.48], [0.06, 12.4, 25.49], [3.5, 15.27, 52.59], [1.41, 1.67, 51.47], [1.41, 15.79, 51.01], [1.41, 5.22, 51.0], [3.5, 6.87, 50.61], [3.49, 2.42, 49.72], [1.41, 9.31, 49.69], [3.49, 11.4, 49.1], [3.5, 0.05, 48.69], [1.41, 13.16, 48.41], [3.5, 6.55, 48.02], [1.41, 3.02, 47.56], [1.39, 8.37, 47.3], [3.5, 10.44, 46.7], [1.41, 0.58, 46.69], [1.41, 12.78, 45.75], [3.5, 14.5, 45.64], [3.5, 3.9, 45.28], [3.5, 1.24, 44.91], [3.5, 7.09, 44.65], [1.41, 4.01, 43.56], [1.41, 9.85, 43.31], [1.41, 7.2, 42.93], [1.41, 13.32, 42.58], [3.5, 15.05, 42.47], [3.49, 10.52, 41.53], [1.41, 0.66, 41.52], [3.5, 2.76, 40.92], [3.5, 8.11, 40.59], [1.41, 4.54, 40.19], [3.5, 14.67, 39.84], [1.41, 11.11, 39.42], [1.41, 16.45, 39.1], [3.5, 1.82, 38.5], [1.41, 8.69, 38.49], [1.41, 4.16, 37.55], [3.5, 5.88, 37.44], [3.5, 12.01, 37.08], [3.5, 9.35, 36.71], [3.5, 15.2, 36.45], [1.41, 12.13, 35.36], [1.41, 1.24, 35.11], [1.41, 15.31, 34.73], [1.41, 4.71, 34.38], [3.5, 6.44, 34.27], [3.49, 1.9, 33.33], [1.27, 9.01, 33.14], [3.24, 11.01, 32.54], [3.52, 16.23, 32.31], [1.23, 12.85, 31.77], [3.39, 6.25, 31.54], [1.46, 2.46, 31.39], [1.24, 7.98, 30.78], [3.36, 10.07, 30.11], [1.74, 0.14, 30.24], [1.16, 12.49, 29.2], [3.27, 14.18, 28.82], [3.5, 3.64, 29.5], [3.55, 1.16, 28.51], [1.46, 4.47, 28.04]], "relaxed_positions_A": [[4.17, 0.0, 7.89], [2.09, 2.09, 8.01], [4.18, 0.0, 9.96], [2.09, 16.72, 9.96], [4.18, 2.09, 9.96], [2.09, 2.09, 11.97], [4.18, 0.01, 12.11], [2.09, 2.09, 14.57], [0.0, 0.0, 14.71], [2.09, 2.09, 16.69], [0.0, 2.09, 16.69], [2.09, 0.0, 16.69], [0.0, 0.0, 18.67], [2.09, 2.09, 18.81], [0.03, 16.7, 21.29], [2.09, 2.09, 21.41], [0.02, 0.01, 23.42], [2.11, 16.72, 23.41], [0.0, 2.1, 23.41], [2.08, 2.13, 25.39], [0.06, 16.7, 25.48], [4.17, 4.19, 7.89], [2.09, 6.28, 8.01], [4.18, 4.18, 9.96], [2.09, 4.18, 9.96], [4.18, 6.27, 9.96], [2.09, 6.27, 11.97], [4.18, 4.19, 12.11], [2.09, 6.27, 14.57], [0.0, 4.18, 14.71], [2.09, 6.27, 16.69], [0.0, 6.27, 16.69], [2.09, 4.18, 16.69], [0.0, 4.18, 18.67], [2.09, 6.27, 18.81], [4.13, 4.18, 21.27], [2.09, 6.29, 21.41], [4.17, 4.2, 23.4], [2.06, 4.19, 23.38], [4.18, 6.29, 23.39], [2.16, 6.35, 25.35], [4.04, 4.18, 25.45], [4.17, 8.37, 7.89], [2.09, 10.46, 8.01], [4.18, 8.37, 9.96], [2.09, 8.36, 9.96], [4.18, 10.46, 9.96], [2.09, 10.45, 11.97], [4.18, 8.37, 12.11], [2.09, 10.45, 14.57], [0.0, 8.36, 14.71], [2.09, 10.45, 16.69], [0.0, 10.45, 16.69], [2.09, 8.36, 16.69], [0.0, 8.36, 18.67], [2.09, 10.45, 18.81], [4.19, 8.38, 21.28], [2.11, 10.48, 21.43], [0.02, 8.39, 23.41], [2.11, 8.39, 23.4], [0.03, 10.47, 23.42], [2.13, 10.46, 25.41], [4.18, 8.36, 25.48], [4.17, 12.55, 7.89], [2.09, 14.64, 8.01], [4.18, 12.55, 9.96], [2.09, 12.54, 9.96], [4.18, 14.64, 9.96], [2.09, 14.64, 11.97], [4.18, 12.55, 12.11], [2.09, 14.64, 14.57], [0.0, 12.54, 14.71], [2.09, 14.64, 16.69], [0.0, 14.64, 16.69], [2.09, 12.54, 16.69], [0.0, 12.54, 18.67], [2.09, 14.64, 18.81], [0.06, 12.55, 21.33], [2.11, 14.63, 21.44], [0.04, 12.56, 23.48], [2.14, 12.55, 23.48], [0.02, 14.63, 23.47], [2.12, 14.72, 25.43], [0.12, 12.46, 25.57], [3.46, 15.26, 52.56], [1.37, 1.67, 51.44], [1.37, 15.78, 50.98], [1.37, 5.22, 50.97], [3.46, 6.86, 50.58], [3.45, 2.41, 49.69], [1.37, 9.31, 49.67], [3.45, 11.39, 49.07], [3.46, 0.04, 48.67], [1.37, 13.15, 48.39], [3.46, 6.55, 48.0], [1.37, 3.02, 47.54], [1.35, 8.36, 47.28], [3.46, 10.43, 46.68], [1.36, 0.58, 46.67], [1.37, 12.77, 45.72], [3.45, 14.49, 45.62], [3.46, 3.89, 45.26], [3.46, 1.24, 44.88], [3.46, 7.09, 44.62], [1.37, 4.01, 43.54], [1.37, 9.85, 43.28], [1.37, 7.19, 42.9], [1.37, 13.32, 42.55], [3.46, 15.05, 42.44], [3.45, 10.51, 41.5], [1.37, 0.65, 41.49], [3.46, 2.76, 40.89], [3.46, 8.1, 40.57], [1.37, 4.54, 40.16], [3.46, 14.67, 39.81], [1.37, 11.1, 39.4], [1.37, 16.44, 39.08], [3.46, 1.82, 38.48], [1.36, 8.69, 38.47], [1.37, 4.16, 37.52], [3.45, 5.88, 37.42], [3.46, 12.0, 37.06], [3.46, 9.35, 36.68], [3.46, 15.2, 36.42], [1.37, 12.12, 35.34], [1.37, 1.23, 35.08], [1.37, 15.3, 34.7], [1.37, 4.7, 34.35], [3.46, 6.43, 34.25], [3.45, 1.9, 33.3], [1.22, 8.99, 33.14], [3.29, 11.01, 32.46], [3.48, 16.2, 32.35], [1.19, 12.8, 31.66], [3.33, 6.18, 31.57], [1.42, 2.46, 31.4], [1.18, 7.93, 30.79], [3.32, 9.99, 30.08], [1.67, 0.16, 30.23], [1.04, 12.47, 29.04], [3.18, 14.17, 28.82], [3.5, 3.63, 29.42], [3.54, 1.1, 28.51], [1.43, 4.36, 27.93]], "largest_force_eV_per_A": 0.073}, "run_times": ["structure search with the learned potential PET-MAD and D3 (144 atoms): 445 s on 16 vCPUs (AMD EPYC).", "r²SCAN+rVV10 potentials and edges of a bulk crystal in our DFT code, 2 runs (7 to 20 atoms): 8 to 27 s each on 16 vCPUs (AMD EPYC).", "HSE06 band edges of a bulk crystal in our DFT code, 2 runs (7 to 20 atoms): 9 to 43 s each on 16 vCPUs (AMD EPYC).", "r²SCAN+rVV10 relaxation of a slab in our DFT code, 3 runs (60 to 144 atoms): 47 to 1,116 s each on 16 vCPUs (AMD EPYC).", "r²SCAN+rVV10 single point of a slab in our DFT code, 3 runs (60 to 144 atoms): 30 to 504 s each on 16 vCPUs (AMD EPYC, Intel Xeon)."]}